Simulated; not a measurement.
{"material": "P6₃/mmc TlInS₂(0001) on P6₃/mmc MoSe₂(0001)", "family": "junctions of semiconductors and insulators", "design": {"substrate": "MoSe2", "film": "TlInS2", "fit": 1}, "method": "One abrupt interface between two stoichiometric slabs in vacuum, at 0 K, with the film strained to the substrate. Indices are on the axes of each space group's standard setting. Each crystal was relaxed beforehand in r²SCAN+rVV10 in VASP. The learned potential PET-MAD ranked its faces and endings, and with D3 chose the arrangement, and but for magnetic metals and some other magnets set the film's thinning and inner displacements and each slab's far face, which DFT holds as they are. r²SCAN+rVV10 in our DFT code (PAW, 480 eV, dipole correction) relaxed up to 6 Å on each side of the interface, and the same atoms of each slab alone, for up to three pairs of endings. The values are those of the pair with the highest work of separation less the cost of its two cuts, which is the potential's less what the bare slabs gain in DFT. Band edges are those of the unstrained bulk crystals in HSE06, plus any spin–orbit shift from r²SCAN in VASP, lined up by the atoms' potentials in each slab's middle, and followed to the interface along any field there.", "check_against_measurements": {"summary": "The valence offsets were compared with published measurements on 103 pairs, whatever face was measured, and the conduction offsets on 40, many of them derived from measured gaps. They were 0.91 and 0.93 eV off (root mean square). Half of the valence offsets were within 0.38 eV, but 19 missed by over 1 eV, and the worst by 3.9 eV. Sorted afterwards, those with a face that is said to be made neutral by a partly filled plane, or with a warning of a field, did no better than predicting no change, and those with a gap of over 6 eV were about 1.2 eV off. The work and the dipole are unchecked. About a fifth of the library was added after this comparison: most of its magnets, ordered alloys and semimetals, every crystal of over 24 atoms, and those with Pr, Nd or a noble gas.", "properties": {"valence offset": {"bar": "missed, with a mean error in a change of 0.92 eV, against a bar of 0.35 and 1.76 for predicting no change", "least_change_taken_as_resolved": "0.95 eV"}, "conduction offset": {"bar": "missed, with a mean error in a change of 0.70 eV, against a bar of 0.35 and 1.42 for predicting no change", "least_change_taken_as_resolved": "0.95 eV"}}}, "warnings": ["Spin–orbit coupling may close or invert TlInS₂'s gap, which these edges don't allow for, so they may be out by a few tenths of an eV.", "Nothing tests how far the two crystals would react in time, or whether this interface could be grown. Other faces, endings or oxygen contents can give very different values."], "caution": "Some of these results are doubtful; see the notes after them.", "substrate": {"formula": "MoSe2", "space_group": "P6_3/mmc", "lattice_lengths_A": [3.31, 3.31, 13.126], "face": "(0001)", "cells_in_the_ending": 1, "outer_planes_before_relaxing": "Se, Mo at 1.7 Å", "on_the_relaxed_bare_face": "each element's outermost atom lies at a depth of 0.0 Å for Se and 1.7 Å for Mo", "hse06_gap_eV": 1.4, "r2scan_rvv10_gap_without_spin_orbit_coupling_eV": 1.0, "spin_orbit_coupling_included": true, "bare_ionisation_energy_eV": 5.4, "bare_electron_affinity_eV": 4.0}, "film": {"formula": "TlInS2", "space_group": "P6_3/mmc", "lattice_lengths_A": [3.842, 3.842, 14.867], "face": "(0001)", "cells_in_the_ending": 2, "outer_planes_before_relaxing": "Tl, S₂ at 2.3 Å", "on_the_relaxed_bare_face": "each element's outermost atom lies at a depth of 0.0 Å for Tl, 1.9 Å for S and 3.4 Å for In", "note": "The lattice lengths are the unstrained crystal's, and the bare levels the strained film's.", "hse06_gap_eV": 0.78, "r2scan_rvv10_gap_without_spin_orbit_coupling_eV": 0.55, "spin_orbit_coupling_included": true, "bare_ionisation_energy_eV": 4.32, "bare_electron_affinity_eV": 3.54}, "fit": "6 cells of TlInS₂(0001) on 8 of MoSe₂(0001), with [01-10] along [11-20], in 75.9 Å² and 168 atoms; the film is strained by −0.5% and −0.5% in the plane and +0.4% along its normal", "values": {"valence_offset_eV": 0.97, "conduction_offset_eV": 0.36, "work_of_separation_J_per_m2": 0.21, "shortest_distance_across_A": 3.52, "interface_dipole_eV": -0.11, "alignment": "staggered (type II), with the lower conduction edge in MoSe₂ and the higher valence edge in TlInS₂"}, "standard_errors": {}, "definitions": {"valence_offset_eV": "The film's valence edge less the substrate's.", "conduction_offset_eV": "The film's conduction edge less the substrate's.", "work_of_separation_J_per_m2": "The energy to part the interface into two relaxed slabs, with the film still strained.", "shortest_distance_across_A": "The shortest distance between an atom of the substrate and one of the film.", "interface_dipole_eV": "How far joining raises the film's levels against the substrate's, from where a common vacuum level puts them."}, "search": ["the learned potential PET-MAD, with D3's dispersion, relaxed 32 placings, and has a work of separation of 0.23 J/m² for this one", "MoSe₂ ends, before relaxing and in one cell of its face, in Se, Mo at 1.7 Å", "TlInS₂(0001) is made neutral by a partly filled outer plane, and ends, before relaxing and in 2 cells of its face, in Tl, S₂ at 2.3 Å"], "other_endings": [], "bonding": "shortest distance across 3.52 Å (Tl–Se, the film's atom first); contacts within 1.17 times their covalent radii and 0.7 Å of both atoms' shortest: none", "structure": {"cell_A": [[6.62, 0.0, 0.0], [0.0, 11.466, 0.0], [0.0, 0.0, 61.44]], "symbols": "Se Mo Se Se Mo Se Se Mo Se Se Mo Se Se Mo Se Se Mo Se Se Mo Se Se Mo Se Se Mo Se Se Mo Se Se Mo Se Se Mo Se Se Mo Se Se Mo Se Se Mo Se Se Mo Se Se Mo Se Se Mo Se Se Mo Se Se Mo Se Se Mo Se Se Mo Se Se Mo Se Se Mo Se Se Mo Se Se Mo Se Se Mo Se Se Mo Se Se Mo Se Se Mo Se Se Mo Se Se Mo Se Tl S S In In S S Tl Tl S S In In S S Tl Tl S S In In S S Tl Tl S S In In S S Tl Tl S S In In S S Tl Tl S S In In S S Tl Tl S S In In S S Tl Tl S S In In S S Tl Tl S S In In S S Tl", "substrate_atoms": 96, "positions_from_the_learned_potential_A": [[1.66, 0.96, 6.7], [0.0, 1.91, 8.35], [1.66, 0.95, 10.0], [6.62, 1.91, 13.29], [1.66, 0.96, 14.95], [6.62, 1.91, 16.6], [1.66, 0.96, 19.85], [6.62, 1.91, 21.51], [1.66, 0.96, 23.17], [6.61, 1.9, 26.43], [1.65, 0.94, 28.08], [0.0, 1.9, 29.72], [4.97, 0.96, 6.7], [3.31, 1.91, 8.35], [4.97, 0.95, 10.0], [3.31, 1.91, 13.29], [4.96, 0.96, 14.95], [3.31, 1.91, 16.6], [4.96, 0.96, 19.85], [3.31, 1.91, 21.51], [4.96, 0.96, 23.17], [3.3, 1.9, 26.42], [4.95, 0.95, 28.08], [3.3, 1.9, 29.73], [3.31, 3.82, 6.7], [1.66, 4.78, 8.35], [3.31, 3.82, 10.0], [1.66, 4.78, 13.29], [3.31, 3.82, 14.95], [1.66, 4.78, 16.6], [3.31, 3.82, 19.85], [1.66, 4.78, 21.51], [3.31, 3.82, 23.17], [1.64, 4.78, 26.43], [3.29, 3.81, 28.07], [1.64, 4.76, 29.74], [1.66, 6.69, 6.7], [0.0, 7.64, 8.35], [1.66, 6.69, 10.0], [6.62, 7.64, 13.29], [1.66, 6.69, 14.95], [6.62, 7.64, 16.6], [1.66, 6.69, 19.85], [6.62, 7.64, 21.51], [1.66, 6.69, 23.17], [6.61, 7.63, 26.45], [1.65, 6.68, 28.09], [6.61, 7.63, 29.75], [0.0, 3.82, 6.7], [4.97, 4.78, 8.35], [0.0, 3.82, 10.0], [4.96, 4.78, 13.29], [6.62, 3.82, 14.95], [4.96, 4.78, 16.6], [6.62, 3.82, 19.85], [4.96, 4.78, 21.51], [6.62, 3.82, 23.17], [4.95, 4.77, 26.43], [6.61, 3.81, 28.07], [4.95, 4.75, 29.72], [4.97, 6.69, 6.7], [3.31, 7.64, 8.35], [4.97, 6.69, 10.0], [3.31, 7.64, 13.29], [4.96, 6.69, 14.95], [3.31, 7.64, 16.6], [4.96, 6.69, 19.85], [3.31, 7.64, 21.51], [4.96, 6.69, 23.17], [3.3, 7.63, 26.45], [4.95, 6.68, 28.1], [3.3, 7.63, 29.75], [3.31, 9.55, 6.7], [1.66, 10.51, 8.35], [3.31, 9.55, 10.0], [1.66, 10.51, 13.29], [3.31, 9.56, 14.95], [1.66, 10.51, 16.6], [3.31, 9.56, 19.85], [1.66, 10.51, 21.51], [3.31, 9.56, 23.17], [1.64, 10.49, 26.44], [3.29, 9.54, 28.1], [1.64, 10.5, 29.75], [0.0, 9.55, 6.7], [4.97, 10.51, 8.35], [0.0, 9.55, 10.0], [4.96, 10.51, 13.29], [6.62, 9.56, 14.95], [4.96, 10.51, 16.6], [6.62, 9.56, 19.85], [4.96, 10.51, 21.51], [6.62, 9.56, 23.17], [4.95, 10.49, 26.44], [6.61, 9.54, 28.1], [4.95, 10.52, 29.73], [4.35, 11.31, 54.74], [2.18, 3.67, 52.77], [5.46, 1.76, 52.81], [6.61, 11.32, 51.34], [3.26, 1.76, 51.35], [1.05, 1.76, 49.89], [4.4, 11.32, 49.9], [2.18, 3.67, 47.61], [5.49, 1.76, 47.61], [1.07, 1.76, 45.33], [4.38, 11.32, 45.33], [6.59, 11.32, 43.88], [3.28, 1.76, 43.88], [2.18, 3.67, 42.43], [5.49, 1.76, 42.43], [1.07, 1.76, 40.15], [4.38, 11.32, 40.15], [2.19, 3.66, 37.93], [5.46, 1.77, 37.91], [6.62, 11.33, 36.44], [3.26, 1.76, 36.44], [1.06, 1.77, 35.02], [4.4, 11.31, 35.02], [5.4, 1.76, 33.05], [4.35, 3.67, 54.74], [2.18, 7.49, 52.77], [5.46, 5.58, 52.81], [6.61, 3.67, 51.34], [3.26, 5.58, 51.35], [1.05, 5.58, 49.89], [4.4, 3.67, 49.9], [2.18, 7.5, 47.61], [5.49, 5.58, 47.61], [1.07, 5.58, 45.33], [4.38, 3.67, 45.33], [6.59, 3.67, 43.88], [3.28, 5.58, 43.88], [2.18, 7.5, 42.43], [5.49, 5.58, 42.43], [1.07, 5.58, 40.15], [4.38, 3.67, 40.15], [2.2, 7.49, 37.94], [5.47, 5.58, 37.93], [6.62, 3.67, 36.44], [3.27, 5.58, 36.48], [1.08, 5.6, 35.06], [4.4, 3.7, 35.01], [5.59, 5.64, 33.07], [4.35, 7.49, 54.74], [2.18, 11.31, 52.77], [5.46, 9.4, 52.81], [6.61, 7.49, 51.34], [3.26, 9.4, 51.35], [1.05, 9.41, 49.89], [4.4, 7.49, 49.9], [2.18, 11.32, 47.61], [5.49, 9.41, 47.61], [1.07, 9.41, 45.33], [4.38, 7.5, 45.33], [6.59, 7.5, 43.88], [3.28, 9.41, 43.88], [2.18, 11.32, 42.43], [5.49, 9.41, 42.43], [1.07, 9.41, 40.15], [4.38, 7.5, 40.15], [2.19, 11.33, 37.92], [5.47, 9.41, 37.93], [6.61, 7.5, 36.47], [3.27, 9.41, 36.47], [1.07, 9.41, 35.06], [4.4, 7.49, 35.04], [5.57, 9.37, 33.06]], "relaxed_positions_A": [[1.66, 0.96, 6.7], [0.0, 1.91, 8.35], [1.66, 0.95, 10.0], [6.62, 1.91, 13.29], [1.66, 0.96, 14.95], [6.62, 1.91, 16.6], [1.66, 0.96, 19.85], [6.62, 1.91, 21.51], [1.66, 0.96, 23.17], [6.62, 1.9, 26.42], [1.65, 0.94, 28.07], [0.01, 1.91, 29.72], [4.97, 0.96, 6.7], [3.31, 1.91, 8.35], [4.97, 0.95, 10.0], [3.31, 1.91, 13.29], [4.96, 0.96, 14.95], [3.31, 1.91, 16.6], [4.96, 0.96, 19.85], [3.31, 1.91, 21.51], [4.96, 0.96, 23.17], [3.3, 1.9, 26.41], [4.96, 0.96, 28.08], [3.3, 1.9, 29.74], [3.31, 3.82, 6.7], [1.66, 4.78, 8.35], [3.31, 3.82, 10.0], [1.66, 4.78, 13.29], [3.31, 3.82, 14.95], [1.66, 4.78, 16.6], [3.31, 3.82, 19.85], [1.66, 4.78, 21.51], [3.31, 3.82, 23.17], [1.64, 4.78, 26.42], [3.29, 3.81, 28.07], [1.64, 4.76, 29.74], [1.66, 6.69, 6.7], [0.0, 7.64, 8.35], [1.66, 6.69, 10.0], [6.62, 7.64, 13.29], [1.66, 6.69, 14.95], [6.62, 7.64, 16.6], [1.66, 6.69, 19.85], [6.62, 7.64, 21.51], [1.66, 6.69, 23.17], [6.61, 7.64, 26.44], [1.65, 6.68, 28.09], [6.61, 7.63, 29.76], [0.0, 3.82, 6.7], [4.97, 4.78, 8.35], [0.0, 3.82, 10.0], [4.96, 4.78, 13.29], [6.62, 3.82, 14.95], [4.96, 4.78, 16.6], [6.62, 3.82, 19.85], [4.96, 4.78, 21.51], [6.62, 3.82, 23.17], [4.95, 4.78, 26.42], [6.61, 3.82, 28.07], [4.95, 4.75, 29.72], [4.97, 6.69, 6.7], [3.31, 7.64, 8.35], [4.97, 6.69, 10.0], [3.31, 7.64, 13.29], [4.96, 6.69, 14.95], [3.31, 7.64, 16.6], [4.96, 6.69, 19.85], [3.31, 7.64, 21.51], [4.96, 6.69, 23.17], [3.3, 7.64, 26.44], [4.96, 6.68, 28.1], [3.3, 7.63, 29.76], [3.31, 9.55, 6.7], [1.66, 10.51, 8.35], [3.31, 9.55, 10.0], [1.66, 10.51, 13.29], [3.31, 9.56, 14.95], [1.66, 10.51, 16.6], [3.31, 9.56, 19.85], [1.66, 10.51, 21.51], [3.31, 9.56, 23.17], [1.64, 10.49, 26.43], [3.3, 9.55, 28.1], [1.64, 10.51, 29.75], [0.0, 9.55, 6.7], [4.97, 10.51, 8.35], [0.0, 9.55, 10.0], [4.96, 10.51, 13.29], [6.62, 9.56, 14.95], [4.96, 10.51, 16.6], [6.62, 9.56, 19.85], [4.96, 10.51, 21.51], [6.62, 9.56, 23.17], [4.95, 10.5, 26.44], [6.61, 9.55, 28.1], [4.95, 10.52, 29.74], [4.35, 11.32, 54.75], [2.18, 3.67, 52.78], [5.46, 1.76, 52.81], [6.6, 11.32, 51.34], [3.25, 1.76, 51.35], [1.05, 1.76, 49.9], [4.4, 11.32, 49.9], [2.17, 3.68, 47.62], [5.48, 1.76, 47.62], [1.07, 1.76, 45.34], [4.38, 11.32, 45.34], [6.59, 11.32, 43.89], [3.28, 1.76, 43.89], [2.17, 3.68, 42.44], [5.48, 1.76, 42.44], [1.07, 1.76, 40.15], [4.38, 11.32, 40.15], [2.19, 3.67, 37.88], [5.46, 1.77, 37.86], [6.61, 11.32, 36.41], [3.26, 1.77, 36.42], [1.06, 1.76, 34.97], [4.39, 11.3, 34.96], [5.45, 1.76, 33.06], [4.35, 3.67, 54.75], [2.18, 7.49, 52.78], [5.46, 5.58, 52.81], [6.6, 3.67, 51.34], [3.25, 5.58, 51.35], [1.05, 5.59, 49.9], [4.4, 3.67, 49.9], [2.17, 7.5, 47.62], [5.48, 5.59, 47.62], [1.07, 5.59, 45.34], [4.38, 3.68, 45.34], [6.59, 3.68, 43.89], [3.28, 5.59, 43.89], [2.17, 7.5, 42.44], [5.48, 5.59, 42.44], [1.07, 5.59, 40.15], [4.38, 3.68, 40.15], [2.19, 7.5, 37.9], [5.47, 5.58, 37.88], [6.61, 3.67, 36.41], [3.27, 5.59, 36.45], [1.08, 5.59, 35.01], [4.39, 3.69, 34.95], [5.58, 5.64, 33.07], [4.35, 7.49, 54.75], [2.18, 11.32, 52.78], [5.46, 9.4, 52.81], [6.6, 7.5, 51.34], [3.25, 9.41, 51.35], [1.05, 9.41, 49.9], [4.4, 7.5, 49.9], [2.17, 11.32, 47.62], [5.48, 9.41, 47.62], [1.07, 9.41, 45.34], [4.38, 7.5, 45.34], [6.59, 7.5, 43.89], [3.28, 9.41, 43.89], [2.17, 11.32, 42.44], [5.48, 9.41, 42.44], [1.07, 9.41, 40.15], [4.38, 7.5, 40.15], [2.19, 11.33, 37.88], [5.47, 9.42, 37.89], [6.61, 7.5, 36.44], [3.27, 9.41, 36.46], [1.08, 9.4, 35.01], [4.39, 7.5, 34.98], [5.57, 9.37, 33.07]], "largest_force_eV_per_A": 0.018}, "notes_on_the_results": {"warnings": ["TlInS₂'s bare levels, and so the dipole, are those of its partly filled plane, and may be far from a real surface's. So may the line-up, where the crystals hardly bond."]}, "run_times": ["structure search with the learned potential PET-MAD and D3 (168 atoms): 297 s on 16 vCPUs (AMD EPYC).", "r²SCAN+rVV10 potentials and edges of a bulk crystal in our DFT code, 2 runs (6 to 8 atoms): 5 s each on 16 vCPUs (AMD EPYC).", "HSE06 band edges of a bulk crystal in our DFT code, 2 runs (6 to 8 atoms): 9 to 12 s each on 16 vCPUs (AMD EPYC).", "r²SCAN+rVV10 relaxation of a slab in our DFT code, 3 runs (72 to 168 atoms): 67 to 1,261 s each on 16 vCPUs (AMD EPYC, Intel Xeon).", "r²SCAN+rVV10 single point of a slab in our DFT code, 3 runs (72 to 168 atoms): 34 to 353 s each on 16 vCPUs (AMD EPYC)."]}